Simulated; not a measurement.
{"series": "Selective deposition: RuO₄ [ruthenium tetroxide] on a layer of BuCCH [1-hexyne] on each surface", "what_changes": "the surface", "about": "These values are gathered from the members' own records, and the series may have further members that aren't given here. A pair of members is compared in the methods that have both. The methods disagree on it if two put it in opposite orders, each by more than any stated margin, and it's otherwise too close to tell if one is within that margin. Signs are counted likewise. A percentage is null where the mean size is within the margin. Agreement between methods doesn't show that they're right.", "quantities": [{"quantity": "the whole precursor's adsorption energy on the full layer, in eV", "methods_and_checks": ["Plane-wave PAW DFT on slabs in the DFT code. Learned potentials proposed the structures, r²SCAN+rVV10 converged them, and any other method is a single point on those. Energies have no zero-point terms. Each member has the fastest of its searched reactions, by transition-state theory at 250 °C and 10 Pa, so the sort can change along the series. A product can fall back until its by-product leaves, or until a further step uses it up, which is assumed to take a second. An H atom that splits off an arriving molecule on a metal is assumed not to return. The layer is one packing in a small periodic cell, on an ideal slab, and a missing molecule repeats in every cell. A real layer has a range of gaps, and boundaries and dirt, and can spread aside to make room. A co-reactant can also change it, as by hydrolysing a silane's remaining ligands. So these numbers don't say whether a real film grows. No barrier in a layer has been checked against a measurement. Forty cases on layers were searched again, from another seed and with twice the effort. In r²SCAN+rVV10, 76 bound states moved by 0.06 eV on average (5% of the binding), and three were lower by 0.2 to 0.9 eV. 126 reactions' tops moved by 0.15 eV (13% of their mean distance from the gas's level): 12 were lower by 0.2 to 1.3 eV, and 14 higher by 0.2 to 1.0. So the fastest rate at 250 °C moved over a hundredfold on 17 of 75 faces. Both searches share their potentials and their rules for sites, and can miss the same path. These are calculated steps on ideal slabs, and no forecast of whether or where a film grows, even where the methods agree. A rule that we built on such steps called 22 of 50 published cases of selective deposition rightly (44%), where always saying “no selectivity” gets 25."], "members": [{"member": "bare Cu(111)", "note": "It binds more strongly beyond a barrier to its entry. It's held by a transfer of charge, with no bond, and so this depends on its coverage.", "r²SCAN+rVV10": -1.09, "rev-vdW-DF2": -0.94, "optB88-vdW": -1.06}, {"member": "bare Ru(0001)", "note": "It's held by a transfer of charge, with no bond, and so this depends on its coverage.", "r²SCAN+rVV10": -0.82, "rev-vdW-DF2": -0.7, "optB88-vdW": -0.88}]}, {"quantity": "the energy of the fastest reaction's top on the full layer, from the reactants, in eV", "methods_and_checks": ["Plane-wave PAW DFT on slabs in the DFT code. Learned potentials proposed the structures, r²SCAN+rVV10 converged them, and any other method is a single point on those. Energies have no zero-point terms. Each member has the fastest of its searched reactions, by transition-state theory at 250 °C and 10 Pa, so the sort can change along the series. A product can fall back until its by-product leaves, or until a further step uses it up, which is assumed to take a second. An H atom that splits off an arriving molecule on a metal is assumed not to return. The layer is one packing in a small periodic cell, on an ideal slab, and a missing molecule repeats in every cell. A real layer has a range of gaps, and boundaries and dirt, and can spread aside to make room. A co-reactant can also change it, as by hydrolysing a silane's remaining ligands. So these numbers don't say whether a real film grows. No barrier in a layer has been checked against a measurement. Forty cases on layers were searched again, from another seed and with twice the effort. In r²SCAN+rVV10, 76 bound states moved by 0.06 eV on average (5% of the binding), and three were lower by 0.2 to 0.9 eV. 126 reactions' tops moved by 0.15 eV (13% of their mean distance from the gas's level): 12 were lower by 0.2 to 1.3 eV, and 14 higher by 0.2 to 1.0. So the fastest rate at 250 °C moved over a hundredfold on 17 of 75 faces. Both searches share their potentials and their rules for sites, and can miss the same path. These are calculated steps on ideal slabs, and no forecast of whether or where a film grows, even where the methods agree. A rule that we built on such steps called 22 of 50 published cases of selective deposition rightly (44%), where always saying “no selectivity” gets 25."], "members": [{"member": "bare Cu(111)", "note": "RuO₄ → RuO₃* + O*. Its top is a constrained structure, and no saddle. Somewhere on its path inhibitors have moved across the face, with no barrier calculated for that.", "r²SCAN+rVV10": -0.05, "rev-vdW-DF2": 0.52, "optB88-vdW": 0.32}, {"member": "bare Ru(0001)", "note": "[C₆H₈]H* + RuO₄ → [C₆H₈]ORuO₂(OH)*, where the inhibitor's group is in square brackets.", "r²SCAN+rVV10": 0.47, "rev-vdW-DF2": 0.51, "optB88-vdW": 0.4}]}, {"quantity": "the whole precursor's adsorption energy on the layer with one molecule missing, in eV", "methods_and_checks": ["Plane-wave PAW DFT on slabs in the DFT code. Learned potentials proposed the structures, r²SCAN+rVV10 converged them, and any other method is a single point on those. Energies have no zero-point terms. Each member has the fastest of its searched reactions, by transition-state theory at 250 °C and 10 Pa, so the sort can change along the series. A product can fall back until its by-product leaves, or until a further step uses it up, which is assumed to take a second. An H atom that splits off an arriving molecule on a metal is assumed not to return. The layer is one packing in a small periodic cell, on an ideal slab, and a missing molecule repeats in every cell. A real layer has a range of gaps, and boundaries and dirt, and can spread aside to make room. A co-reactant can also change it, as by hydrolysing a silane's remaining ligands. So these numbers don't say whether a real film grows. No barrier in a layer has been checked against a measurement. Forty cases on layers were searched again, from another seed and with twice the effort. In r²SCAN+rVV10, 76 bound states moved by 0.06 eV on average (5% of the binding), and three were lower by 0.2 to 0.9 eV. 126 reactions' tops moved by 0.15 eV (13% of their mean distance from the gas's level): 12 were lower by 0.2 to 1.3 eV, and 14 higher by 0.2 to 1.0. So the fastest rate at 250 °C moved over a hundredfold on 17 of 75 faces. Both searches share their potentials and their rules for sites, and can miss the same path. These are calculated steps on ideal slabs, and no forecast of whether or where a film grows, even where the methods agree. A rule that we built on such steps called 22 of 50 published cases of selective deposition rightly (44%), where always saying “no selectivity” gets 25."], "members": [{"member": "bare Cu(111)", "r²SCAN+rVV10": -3.69, "rev-vdW-DF2": -2.69, "optB88-vdW": -2.88}, {"member": "bare Ru(0001)", "note": "It binds more strongly beyond a barrier to its entry. It's held by a transfer of charge, with no bond, and so this depends on its coverage.", "r²SCAN+rVV10": -0.84, "rev-vdW-DF2": -0.7, "optB88-vdW": -0.87}]}, {"quantity": "the energy of the fastest reaction's top on the layer with one molecule missing, from the reactants, in eV", "methods_and_checks": ["Plane-wave PAW DFT on slabs in the DFT code. Learned potentials proposed the structures, r²SCAN+rVV10 converged them, and any other method is a single point on those. Energies have no zero-point terms. Each member has the fastest of its searched reactions, by transition-state theory at 250 °C and 10 Pa, so the sort can change along the series. A product can fall back until its by-product leaves, or until a further step uses it up, which is assumed to take a second. An H atom that splits off an arriving molecule on a metal is assumed not to return. The layer is one packing in a small periodic cell, on an ideal slab, and a missing molecule repeats in every cell. A real layer has a range of gaps, and boundaries and dirt, and can spread aside to make room. A co-reactant can also change it, as by hydrolysing a silane's remaining ligands. So these numbers don't say whether a real film grows. No barrier in a layer has been checked against a measurement. Forty cases on layers were searched again, from another seed and with twice the effort. In r²SCAN+rVV10, 76 bound states moved by 0.06 eV on average (5% of the binding), and three were lower by 0.2 to 0.9 eV. 126 reactions' tops moved by 0.15 eV (13% of their mean distance from the gas's level): 12 were lower by 0.2 to 1.3 eV, and 14 higher by 0.2 to 1.0. So the fastest rate at 250 °C moved over a hundredfold on 17 of 75 faces. Both searches share their potentials and their rules for sites, and can miss the same path. These are calculated steps on ideal slabs, and no forecast of whether or where a film grows, even where the methods agree. A rule that we built on such steps called 22 of 50 published cases of selective deposition rightly (44%), where always saying “no selectivity” gets 25."], "members": [{"member": "bare Cu(111)", "note": "RuO₄ → RuO₃* + O*. Its top is a constrained structure, and no saddle.", "r²SCAN+rVV10": -3.36, "rev-vdW-DF2": -2.27, "optB88-vdW": -2.42}, {"member": "bare Ru(0001)", "note": "RuO₄ → RuO₄*, between the inhibitors. Its top is a constrained structure, and no saddle.", "r²SCAN+rVV10": -0.65, "rev-vdW-DF2": -0.36, "optB88-vdW": -0.63}]}]}